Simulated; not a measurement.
{"material": "Fm-3m NiSi₂(110) on Fd-3m La₂Hf₂O₇(110)", "family": "metals on semiconductors and insulators", "design": {"substrate": "La2Hf2O7", "film": "NiSi2", "fit": 1}, "method": "One abrupt interface between two stoichiometric slabs in vacuum, at 0 K, with the film strained to the substrate. Indices are on the axes of each space group's standard setting. Each crystal was relaxed beforehand in r²SCAN+rVV10 in VASP. The learned potential PET-MAD ranked its faces and endings, and with D3 chose the arrangement, and but for magnetic metals and some other magnets set the film's thinning and inner displacements and each slab's far face, which DFT holds as they are. r²SCAN+rVV10 in our DFT code (PAW, 480 eV, dipole correction) relaxed up to 6 Å on each side of the interface, and the same atoms of each slab alone, for up to three pairs of endings. The values are those of the pair with the highest work of separation less the cost of its two cuts, which is the potential's less what the bare slabs gain in DFT. Band edges are those of the unstrained bulk crystals in HSE06, plus any spin–orbit shift from r²SCAN in VASP, lined up by the atoms' potentials in each slab's middle, and followed to the interface along any field there.", "check_against_measurements": {"summary": "The barriers were compared with published measurements on 249 pairs, whatever face was measured and with a pair's two barriers related by its measured gap, and were 0.45 eV off for electrons and 0.53 for holes (root mean square), with the largest misses on wide gaps. Their differences between two substrates under one metal beat predicting none, though for electrons only narrowly without the gaps of over 5 eV, but those between two metals on one substrate didn't: they were 0.44 eV off against 0.38, though 70% of those measured at 0.2 eV or more had the right sign. The works were compared with those of 62 pairs, mostly from liquid drops on ceramics or glass and then raised by 28% (the median by which the solid metals' calculated surface energies exceed their liquids' measured surface tensions), and were 0.76 J/m² too high on average, most of all on nitrides, SiC and diamond, and their differences were worse than predicting none (1.04 against 0.54 J/m²). The dipole is unchecked. Where two metals' barriers were calculated to differ by 0.65 eV or more, the measured difference was typically a third of that, so a ranking of metals is the calculation's, and may not hold in real contacts. The 25 electron barriers that were calculated at 0.6 eV or less, with 1.5 eV or more for holes, were 0.5 eV too low on average. About a fifth of the library was added after this comparison: most of its magnets, ordered alloys and semimetals, every crystal of over 24 atoms, and those with Pr, Nd or a noble gas. Eleven electron barriers with those metals, seven of them Cr's, were then 0.77 eV off, or 0.43 without Cr on BN, which was 2.2 eV too low. Three more were stopped unfinished.", "properties": {"electron barrier": {"bar": "missed, with an error in a change of substrate of 0.63 eV, against a bar of 0.40 and 1.31 for predicting no change", "least_change_taken_as_resolved": "0.65 eV"}, "hole barrier": {"bar": "missed, with an error in a change of substrate of 0.80 eV, against a bar of 0.40 and 1.71 for predicting no change", "least_change_taken_as_resolved": "0.8 eV"}}, "failed": {"a barrier's change between two metals on one substrate": "an error of 0.44 eV, against a bar of 0.40 and 0.38 for predicting no change", "work of separation": "an error in a change of 1.04 J/m², against a bar of 0.45 and 0.54 for predicting no change"}}, "known_limit": "Against measurements of liquid metals on crystals with a gap, this method's works of separation did worse than predicting no change. They are those of ideal, clean faces, and can be many times the measured ones, above all on diamond, SiC and nitrides. Our DFT code often warns that a k-mesh, which is shifted off Γ, lacks the crystal's symmetry. For 107 bulk crystals with that warning, the HSE06 gaps were within 0.1 eV of VASP's. Its effect on the slabs is untested.", "warnings": ["Nothing tests how far the two crystals would react in time, or whether this interface could be grown. Other faces, endings or oxygen contents can give very different values."], "caution": "Some of these results are doubtful; see the notes after them.", "substrate": {"formula": "La2Hf2O7", "space_group": "Fd-3m", "lattice_lengths_A": [10.736, 10.736, 10.736], "face": "(110)", "cells_in_the_ending": 1, "outer_planes_before_relaxing": "O₂, LaHf at 0.3 Å, O₂ at 0.7 Å, La₂Hf₂O₆ at 2.2 Å (the cut goes through a plane of O₄, and leaves it partly filled, with O₂)", "on_the_relaxed_bare_face": "each element's outermost atom lies at a depth of 0.0 Å for O, 0.2 Å for La and 0.3 Å for Hf", "hse06_gap_eV": 5.9, "r2scan_rvv10_gap_without_spin_orbit_coupling_eV": 4.76, "spin_orbit_coupling_included": true, "bare_ionisation_energy_eV": 6.66, "bare_electron_affinity_eV": 0.75}, "film": {"formula": "NiSi2", "space_group": "Fm-3m", "lattice_lengths_A": [5.375, 5.375, 5.375], "face": "(110)", "cells_in_the_ending": 1, "outer_planes_before_relaxing": "NiSi₂, NiSi₂ at 1.9 Å", "on_the_relaxed_bare_face": "each element's outermost atom lies at a depth of 0.0 Å for Si and 0.1 Å for Ni", "note": "The lattice lengths are the unstrained crystal's, and the bare levels the strained film's.", "bare_work_function_eV": 4.73}, "fit": "4 cells of NiSi₂(110) on 1 of La₂Hf₂O₇(110), with [1-10] along [1-10], in 81.5 Å² and 194 atoms; the film is strained by −0.1% and −0.1% in the plane and +0.2% along its normal", "values": {"electron_barrier_eV": 2.09, "hole_barrier_eV": 3.81, "work_of_separation_J_per_m2": 0.9, "shortest_distance_across_A": 1.69, "interface_dipole_eV": 1.88}, "standard_errors": {}, "definitions": {"electron_barrier_eV": "The substrate's conduction edge less the Fermi level.", "hole_barrier_eV": "The Fermi level less the substrate's valence edge.", "work_of_separation_J_per_m2": "The energy to part the interface into two relaxed slabs, with the film still strained.", "shortest_distance_across_A": "The shortest distance between an atom of the substrate and one of the film.", "interface_dipole_eV": "How far joining raises the film's levels against the substrate's, from where a common vacuum level puts them."}, "search": ["the learned potential PET-MAD, with D3's dispersion, relaxed 32 placings, and has a work of separation of 0.90 J/m² for this one", "La₂Hf₂O₇ ends, before relaxing and in one cell of its face, in O₂, LaHf at 0.3 Å, O₂ at 0.7 Å, La₂Hf₂O₆ at 2.2 Å (the cut goes through a plane of O₄, and leaves it partly filled, with O₂)", "NiSi₂ ends, before relaxing and in one cell of its face, in NiSi₂, NiSi₂ at 1.9 Å"], "other_endings": [], "bonding": "shortest distance across 1.69 Å (Si–O, the film's atom first); contacts within 1.17 times their covalent radii and 0.7 Å of both atoms' shortest: Si–O 2.5 per nm² at 1.69 Å, Si–La 2.5 per nm² at 3.13 Å, Ni–La 1.2 per nm² at 3.14 Å, Si–Hf 2.5 per nm² at 3.16–3.17 Å, Ni–Hf 1.2 per nm² at 3.34 Å", "structure": {"cell_A": [[7.592, 0.0, 0.0], [0.0, 10.736, 0.0], [0.0, 0.0, 46.08]], "symbols": "O O La Hf O O La La Hf Hf O O O O O O O O O O La La Hf Hf O O O O La La Hf Hf O O O O O O O O O O La La Hf Hf O O O O La La Hf Hf O O O O O O O O O O La La Hf Hf O O O O La La Hf Hf O O O O O O O O O O La La Hf Hf O O O O La La Hf Hf O O O O O O O O La Hf O O Ni Si Si Ni Si Si Ni Si Si Ni Si Si Ni Si Si Ni Si Si Ni Si Si Ni Si Si Ni Si Si Ni Si Si Ni Si Si Ni Si Si Ni Si Si Ni Si Si Ni Si Si Ni Si Si Ni Si Si Ni Si Si Ni Si Si Ni Si Si Ni Si Si Ni Si Si Ni Si Si Ni Si Si Ni Si Si Ni Si Si Ni Si Si Ni Si Si", "substrate_atoms": 110, "positions_from_the_learned_potential_A": [[5.9, 8.11, 6.69], [1.69, 8.11, 6.68], [3.79, 9.57, 6.89], [7.59, 9.23, 7.03], [1.48, 0.01, 7.24], [6.12, 0.01, 7.24], [1.92, 6.7, 8.65], [5.67, 6.7, 8.65], [1.8, 1.2, 8.84], [5.79, 1.2, 8.84], [3.79, 8.3, 8.71], [0.0, 5.51, 8.79], [0.0, 2.12, 8.77], [3.8, 0.72, 8.52], [0.0, 8.55, 8.84], [3.8, 5.18, 8.76], [1.58, 10.7, 10.35], [2.26, 2.7, 10.21], [5.34, 2.7, 10.21], [6.01, 10.7, 10.35], [7.59, 4.04, 10.51], [3.8, 9.26, 10.75], [7.59, 9.32, 10.74], [3.79, 4.1, 10.53], [6.01, 8.07, 11.02], [5.35, 5.36, 11.03], [2.24, 5.36, 11.03], [1.58, 8.07, 11.02], [5.69, 1.34, 12.55], [1.9, 1.34, 12.55], [5.69, 6.71, 12.55], [1.9, 6.71, 12.55], [7.59, 2.68, 12.55], [3.8, 10.74, 12.55], [3.8, 7.57, 12.55], [0.0, 5.85, 12.55], [3.8, 3.16, 12.55], [0.0, 10.26, 12.55], [5.35, 5.37, 14.11], [6.03, 8.05, 14.11], [1.56, 8.05, 14.11], [2.24, 5.37, 14.11], [3.8, 9.39, 14.45], [0.0, 4.03, 14.45], [3.8, 4.03, 14.45], [0.0, 9.39, 14.45], [2.24, 2.68, 14.79], [1.56, 10.74, 14.79], [6.03, 10.74, 14.79], [5.35, 2.68, 14.79], [1.9, 6.71, 16.35], [5.69, 6.71, 16.35], [1.9, 1.34, 16.35], [5.69, 1.34, 16.35], [3.8, 8.05, 16.35], [0.0, 5.37, 16.35], [0.0, 2.2, 16.35], [3.8, 0.48, 16.35], [0.0, 8.53, 16.35], [3.8, 4.89, 16.35], [1.56, 0.0, 17.91], [2.24, 2.68, 17.91], [5.35, 2.68, 17.91], [6.03, 0.0, 17.91], [0.0, 4.03, 18.25], [3.8, 9.39, 18.25], [0.0, 9.39, 18.25], [3.8, 4.03, 18.25], [6.03, 8.05, 18.59], [5.35, 5.37, 18.59], [2.24, 5.37, 18.59], [1.56, 8.05, 18.59], [5.67, 1.39, 20.09], [1.92, 1.4, 20.09], [5.71, 6.68, 20.13], [1.88, 6.68, 20.13], [7.59, 2.7, 20.17], [3.8, 10.73, 20.15], [3.8, 7.56, 20.15], [0.0, 5.85, 20.12], [3.8, 3.19, 20.16], [7.59, 10.21, 20.17], [5.36, 5.38, 21.69], [6.04, 8.04, 21.71], [1.55, 8.04, 21.71], [2.23, 5.38, 21.69], [3.8, 9.2, 21.93], [7.58, 4.07, 22.15], [3.79, 4.12, 22.14], [7.59, 9.32, 22.03], [2.22, 2.74, 22.39], [1.63, 10.73, 22.31], [5.96, 10.73, 22.3], [5.37, 2.74, 22.39], [1.94, 6.62, 24.08], [5.65, 6.62, 24.1], [1.82, 1.29, 23.76], [5.77, 1.29, 23.76], [3.8, 8.2, 24.01], [7.59, 5.48, 23.92], [7.59, 2.15, 23.94], [3.8, 1.02, 24.26], [7.59, 8.52, 24.0], [3.8, 5.13, 23.93], [1.54, 10.58, 25.15], [6.05, 10.58, 25.15], [3.79, 9.78, 25.76], [7.59, 9.47, 25.77], [6.01, 8.0, 26.28], [1.59, 8.0, 26.27], [7.59, 6.28, 39.29], [1.9, 4.86, 39.4], [1.9, 2.34, 39.4], [1.89, 3.6, 37.35], [7.59, 2.26, 37.5], [7.59, 4.94, 37.5], [7.59, 6.28, 35.55], [1.89, 4.95, 35.54], [1.89, 2.24, 35.55], [1.89, 3.6, 33.67], [7.58, 2.25, 33.67], [7.59, 4.94, 33.67], [7.59, 6.31, 31.78], [1.9, 4.98, 31.8], [1.9, 2.23, 31.8], [1.9, 3.62, 30.01], [7.59, 2.32, 29.93], [7.59, 4.9, 29.92], [0.01, 6.06, 28.08], [1.92, 4.82, 27.89], [1.91, 2.37, 27.96], [7.59, 0.92, 39.29], [1.9, 10.23, 39.4], [1.9, 7.71, 39.4], [1.89, 8.97, 37.35], [7.59, 7.63, 37.5], [7.59, 10.3, 37.5], [7.59, 0.91, 35.55], [1.89, 10.32, 35.54], [1.89, 7.61, 35.55], [1.89, 8.96, 33.67], [7.58, 7.62, 33.67], [7.59, 10.31, 33.67], [7.59, 0.89, 31.78], [1.89, 10.28, 31.75], [1.89, 7.64, 31.73], [1.89, 8.94, 29.83], [0.0, 7.57, 29.75], [7.59, 10.32, 29.86], [7.59, 1.07, 28.13], [1.86, 10.52, 28.1], [1.88, 7.44, 27.83], [3.79, 6.28, 39.29], [5.69, 4.86, 39.4], [5.69, 2.34, 39.4], [5.69, 3.6, 37.35], [3.79, 2.26, 37.5], [3.79, 4.94, 37.5], [3.79, 6.28, 35.55], [5.69, 4.95, 35.54], [5.69, 2.24, 35.55], [5.69, 3.6, 33.67], [3.79, 2.25, 33.67], [3.79, 4.94, 33.67], [3.79, 6.31, 31.79], [5.69, 4.98, 31.8], [5.69, 2.23, 31.8], [5.68, 3.62, 30.01], [3.79, 2.32, 29.94], [3.79, 4.94, 29.87], [3.8, 6.19, 28.03], [5.68, 4.82, 27.89], [5.68, 2.37, 27.96], [3.79, 0.92, 39.29], [5.69, 10.23, 39.4], [5.69, 7.71, 39.4], [5.69, 8.97, 37.35], [3.79, 7.63, 37.5], [3.79, 10.3, 37.5], [3.79, 0.91, 35.55], [5.69, 10.32, 35.54], [5.69, 7.61, 35.55], [5.69, 8.96, 33.67], [3.79, 7.62, 33.67], [3.79, 10.31, 33.67], [3.79, 0.88, 31.79], [5.69, 10.28, 31.75], [5.69, 7.64, 31.73], [5.7, 8.93, 29.83], [3.79, 7.61, 29.8], [3.79, 10.31, 29.86], [3.79, 1.05, 28.14], [5.72, 10.52, 28.1], [5.72, 7.44, 27.84]], "relaxed_positions_A": [[5.9, 8.11, 6.69], [1.69, 8.11, 6.68], [3.79, 9.57, 6.89], [7.59, 9.23, 7.03], [1.48, 0.01, 7.24], [6.12, 0.01, 7.24], [1.92, 6.7, 8.65], [5.67, 6.7, 8.65], [1.8, 1.2, 8.84], [5.79, 1.2, 8.84], [3.79, 8.3, 8.71], [0.0, 5.51, 8.79], [0.0, 2.12, 8.77], [3.8, 0.72, 8.52], [0.0, 8.55, 8.84], [3.8, 5.18, 8.76], [1.58, 10.7, 10.35], [2.26, 2.7, 10.21], [5.34, 2.7, 10.21], [6.01, 10.7, 10.35], [7.59, 4.04, 10.51], [3.8, 9.26, 10.75], [7.59, 9.32, 10.74], [3.79, 4.1, 10.53], [6.01, 8.07, 11.02], [5.35, 5.36, 11.03], [2.24, 5.36, 11.03], [1.58, 8.07, 11.02], [5.69, 1.34, 12.55], [1.9, 1.34, 12.55], [5.69, 6.71, 12.55], [1.9, 6.71, 12.55], [7.59, 2.68, 12.55], [3.8, 10.74, 12.55], [3.8, 7.57, 12.55], [0.0, 5.85, 12.55], [3.8, 3.16, 12.55], [0.0, 10.26, 12.55], [5.35, 5.37, 14.11], [6.03, 8.05, 14.11], [1.56, 8.05, 14.11], [2.24, 5.37, 14.11], [3.8, 9.39, 14.45], [0.0, 4.03, 14.45], [3.8, 4.03, 14.45], [0.0, 9.39, 14.45], [2.24, 2.68, 14.79], [1.56, 10.74, 14.79], [6.03, 10.74, 14.79], [5.35, 2.68, 14.79], [1.9, 6.71, 16.35], [5.69, 6.71, 16.35], [1.9, 1.34, 16.35], [5.69, 1.34, 16.35], [3.8, 8.05, 16.35], [0.0, 5.37, 16.35], [0.0, 2.2, 16.35], [3.8, 0.48, 16.35], [0.0, 8.53, 16.35], [3.8, 4.89, 16.35], [1.56, 0.0, 17.91], [2.24, 2.68, 17.91], [5.35, 2.68, 17.91], [6.03, 0.0, 17.91], [0.0, 4.03, 18.25], [3.8, 9.39, 18.25], [0.0, 9.39, 18.25], [3.8, 4.03, 18.25], [6.03, 8.05, 18.59], [5.35, 5.37, 18.59], [2.24, 5.37, 18.59], [1.56, 8.05, 18.59], [5.67, 1.39, 20.12], [1.92, 1.39, 20.12], [5.71, 6.68, 20.14], [1.88, 6.68, 20.14], [7.59, 2.7, 20.16], [3.8, 10.73, 20.15], [3.8, 7.57, 20.15], [0.0, 5.86, 20.12], [3.8, 3.19, 20.16], [7.59, 10.21, 20.17], [5.36, 5.37, 21.69], [6.04, 8.04, 21.71], [1.55, 8.04, 21.71], [2.23, 5.38, 21.69], [3.8, 9.22, 21.94], [7.59, 4.05, 22.16], [3.8, 4.11, 22.15], [7.59, 9.32, 22.04], [2.22, 2.73, 22.38], [1.62, 10.73, 22.31], [5.97, 10.73, 22.31], [5.37, 2.73, 22.38], [1.93, 6.64, 24.05], [5.66, 6.63, 24.06], [1.82, 1.29, 23.77], [5.77, 1.29, 23.77], [3.8, 8.2, 24.02], [7.59, 5.49, 23.9], [7.59, 2.16, 23.92], [3.8, 0.99, 24.2], [7.59, 8.51, 23.99], [3.8, 5.13, 23.92], [1.53, 10.55, 25.12], [6.06, 10.55, 25.12], [3.79, 9.79, 25.75], [7.59, 9.44, 25.79], [6.06, 7.96, 26.32], [1.54, 7.96, 26.32], [7.59, 6.28, 39.33], [1.9, 4.86, 39.45], [1.9, 2.34, 39.44], [1.9, 3.6, 37.39], [7.59, 2.26, 37.54], [7.59, 4.94, 37.55], [7.59, 6.28, 35.6], [1.9, 4.95, 35.59], [1.9, 2.24, 35.59], [1.9, 3.6, 33.71], [7.59, 2.25, 33.71], [7.59, 4.94, 33.71], [7.59, 6.31, 31.81], [1.9, 4.98, 31.82], [1.9, 2.22, 31.83], [1.91, 3.6, 30.04], [7.59, 2.3, 29.95], [7.59, 4.88, 29.97], [-0.0, 6.05, 28.13], [1.92, 4.82, 27.96], [1.9, 2.35, 27.95], [7.59, 0.92, 39.33], [1.9, 10.23, 39.45], [1.9, 7.71, 39.44], [1.9, 8.97, 37.39], [7.59, 7.63, 37.54], [7.59, 10.3, 37.55], [7.59, 0.91, 35.6], [1.9, 10.32, 35.59], [1.9, 7.61, 35.59], [1.9, 8.96, 33.71], [7.59, 7.62, 33.71], [7.59, 10.31, 33.71], [7.59, 0.88, 31.83], [1.89, 10.26, 31.78], [1.9, 7.64, 31.77], [1.89, 8.92, 29.86], [-0.0, 7.59, 29.74], [7.59, 10.3, 29.89], [7.59, 1.04, 28.17], [1.87, 10.51, 28.11], [1.9, 7.41, 27.87], [3.8, 6.28, 39.33], [5.7, 4.86, 39.45], [5.7, 2.34, 39.44], [5.69, 3.6, 37.39], [3.8, 2.26, 37.54], [3.79, 4.94, 37.55], [3.79, 6.28, 35.6], [5.69, 4.95, 35.59], [5.69, 2.24, 35.59], [5.69, 3.6, 33.71], [3.79, 2.25, 33.71], [3.79, 4.94, 33.71], [3.79, 6.3, 31.84], [5.69, 4.98, 31.82], [5.69, 2.22, 31.83], [5.68, 3.6, 30.04], [3.79, 2.3, 29.96], [3.79, 4.94, 29.92], [3.79, 6.18, 28.09], [5.67, 4.82, 27.96], [5.68, 2.35, 27.95], [3.8, 0.92, 39.33], [5.7, 10.23, 39.45], [5.7, 7.71, 39.44], [5.69, 8.97, 37.39], [3.8, 7.63, 37.54], [3.79, 10.3, 37.55], [3.79, 0.91, 35.6], [5.69, 10.32, 35.59], [5.69, 7.61, 35.59], [5.69, 8.96, 33.71], [3.79, 7.62, 33.71], [3.79, 10.31, 33.71], [3.79, 0.87, 31.84], [5.69, 10.26, 31.78], [5.69, 7.64, 31.77], [5.7, 8.92, 29.86], [3.79, 7.61, 29.83], [3.79, 10.29, 29.89], [3.79, 1.03, 28.19], [5.72, 10.51, 28.11], [5.69, 7.41, 27.87]], "largest_force_eV_per_A": 0.024}, "notes_on_the_results": {"warnings": ["La₂Hf₂O₇'s bare levels, and so the dipole, are those of its partly filled plane, and may be far from a real surface's. So may the line-up, where the crystals hardly bond."]}, "run_times": ["structure search with the learned potential PET-MAD and D3 (194 atoms): 341 s on 16 vCPUs (Intel Xeon).", "r²SCAN+rVV10 potentials and edges of a bulk crystal in our DFT code (22 atoms): 9 s on 16 vCPUs (AMD EPYC).", "HSE06 band edges of a bulk crystal in our DFT code (22 atoms): 20 s on 60 vCPUs (AMD EPYC).", "r²SCAN+rVV10 relaxation of a slab in our DFT code, 3 runs (84 to 194 atoms): 76 to 431 s each on 16 vCPUs (AMD EPYC).", "r²SCAN+rVV10 single point of a slab in our DFT code, 3 runs (84 to 194 atoms): 104 to 489 s each on 16 vCPUs (AMD EPYC, Intel Xeon)."]}